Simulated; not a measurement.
{"series": "Selective deposition: each precursor on a layer of SiMe₂(nBu)(NMe₂) [butyl(dimethylamino)dimethylsilane] on amorphous Al₂O₃ with 7.2 OH per nm²", "what_changes": "the precursor", "about": "These values are gathered from the members' own records, and the series may have further members that aren't given here. A pair of members is compared in the methods that have both. The methods disagree on it if two put it in opposite orders, each by more than any stated margin, and it's otherwise too close to tell if one is within that margin. Signs are counted likewise. A percentage is null where the mean size is within the margin. Agreement between methods doesn't show that they're right.", "quantities": [{"quantity": "the whole precursor's adsorption energy on the full layer, in eV", "methods_and_checks": ["Plane-wave PAW DFT on slabs in the DFT code. Learned potentials proposed the structures, r²SCAN+rVV10 converged them, and any other method is a single point on those. Energies have no zero-point terms. Each member has the fastest of its searched reactions, by transition-state theory at 250 °C and 10 Pa, so the sort can change along the series. A product can fall back until its by-product leaves, or until a further step uses it up, which is assumed to take a second. An H atom that splits off an arriving molecule on a metal is assumed not to return. The layer is one packing in a small periodic cell, on an ideal slab, and a missing molecule repeats in every cell. A real layer has a range of gaps, and boundaries and dirt, and can spread aside to make room. A co-reactant can also change it, as by hydrolysing a silane's remaining ligands. So these numbers don't say whether a real film grows. No barrier in a layer has been checked against a measurement. Forty cases on layers were searched again, from another seed and with twice the effort. In r²SCAN+rVV10, 76 bound states moved by 0.06 eV on average (5% of the binding), and three were lower by 0.2 to 0.9 eV. 126 reactions' tops moved by 0.15 eV (13% of their mean distance from the gas's level): 12 were lower by 0.2 to 1.3 eV, and 14 higher by 0.2 to 1.0. So the fastest rate at 250 °C moved over a hundredfold on 17 of 75 faces. Both searches share their potentials and their rules for sites, and can miss the same path. These are calculated steps on ideal slabs, and no forecast of whether or where a film grows, even where the methods agree. A rule that we built on such steps called 22 of 50 published cases of selective deposition rightly (44%), where always saying “no selectivity” gets 25."], "members": [{"member": "MoCl₅ [molybdenum pentachloride]", "r²SCAN+rVV10": -0.64, "rev-vdW-DF2": -0.57, "optB88-vdW": -0.83, "HSE06-D3(BJ)": -0.72}, {"member": "MoO₂Cl₂ [dichlorodioxomolybdenum]", "r²SCAN+rVV10": -0.47, "rev-vdW-DF2": -0.37, "optB88-vdW": -0.57, "HSE06-D3(BJ)": -0.55, "ωB97M-V": -0.5}]}, {"quantity": "the energy of the fastest reaction's top on the full layer, from the reactants, in eV", "methods_and_checks": ["Plane-wave PAW DFT on slabs in the DFT code. Learned potentials proposed the structures, r²SCAN+rVV10 converged them, and any other method is a single point on those. Energies have no zero-point terms. Each member has the fastest of its searched reactions, by transition-state theory at 250 °C and 10 Pa, so the sort can change along the series. A product can fall back until its by-product leaves, or until a further step uses it up, which is assumed to take a second. An H atom that splits off an arriving molecule on a metal is assumed not to return. The layer is one packing in a small periodic cell, on an ideal slab, and a missing molecule repeats in every cell. A real layer has a range of gaps, and boundaries and dirt, and can spread aside to make room. A co-reactant can also change it, as by hydrolysing a silane's remaining ligands. So these numbers don't say whether a real film grows. No barrier in a layer has been checked against a measurement. Forty cases on layers were searched again, from another seed and with twice the effort. In r²SCAN+rVV10, 76 bound states moved by 0.06 eV on average (5% of the binding), and three were lower by 0.2 to 0.9 eV. 126 reactions' tops moved by 0.15 eV (13% of their mean distance from the gas's level): 12 were lower by 0.2 to 1.3 eV, and 14 higher by 0.2 to 1.0. So the fastest rate at 250 °C moved over a hundredfold on 17 of 75 faces. Both searches share their potentials and their rules for sites, and can miss the same path. These are calculated steps on ideal slabs, and no forecast of whether or where a film grows, even where the methods agree. A rule that we built on such steps called 22 of 50 published cases of selective deposition rightly (44%), where always saying “no selectivity” gets 25."], "members": [{"member": "MoCl₅ [molybdenum pentachloride]", "note": "O–[C₆H₁₅Si]* + MoCl₅ → O–MoCl₄* + [C₆H₁₅Si]Cl, where the inhibitor's group is in square brackets. Somewhere on its path other bonds changed too, or an inhibitor was pushed up.", "r²SCAN+rVV10": 1.15, "rev-vdW-DF2": 1.22, "optB88-vdW": 1.01, "HSE06-D3(BJ)": 1.01}, {"member": "MoO₂Cl₂ [dichlorodioxomolybdenum]", "note": "O–[C₆H₁₅Si]* + MoO₂Cl₂ → O–MoOCl₂(O[C₆H₁₅Si])*, where the inhibitor's group is in square brackets.", "r²SCAN+rVV10": 0.72, "rev-vdW-DF2": 0.91, "optB88-vdW": 0.73, "HSE06-D3(BJ)": 0.65, "ωB97M-V": 0.7}]}, {"quantity": "the whole precursor's adsorption energy on the layer with one molecule missing, in eV", "methods_and_checks": ["Plane-wave PAW DFT on slabs in the DFT code. Learned potentials proposed the structures, r²SCAN+rVV10 converged them, and any other method is a single point on those. Energies have no zero-point terms. Each member has the fastest of its searched reactions, by transition-state theory at 250 °C and 10 Pa, so the sort can change along the series. A product can fall back until its by-product leaves, or until a further step uses it up, which is assumed to take a second. An H atom that splits off an arriving molecule on a metal is assumed not to return. The layer is one packing in a small periodic cell, on an ideal slab, and a missing molecule repeats in every cell. A real layer has a range of gaps, and boundaries and dirt, and can spread aside to make room. A co-reactant can also change it, as by hydrolysing a silane's remaining ligands. So these numbers don't say whether a real film grows. No barrier in a layer has been checked against a measurement. Forty cases on layers were searched again, from another seed and with twice the effort. In r²SCAN+rVV10, 76 bound states moved by 0.06 eV on average (5% of the binding), and three were lower by 0.2 to 0.9 eV. 126 reactions' tops moved by 0.15 eV (13% of their mean distance from the gas's level): 12 were lower by 0.2 to 1.3 eV, and 14 higher by 0.2 to 1.0. So the fastest rate at 250 °C moved over a hundredfold on 17 of 75 faces. Both searches share their potentials and their rules for sites, and can miss the same path. These are calculated steps on ideal slabs, and no forecast of whether or where a film grows, even where the methods agree. A rule that we built on such steps called 22 of 50 published cases of selective deposition rightly (44%), where always saying “no selectivity” gets 25."], "members": [{"member": "MoCl₅ [molybdenum pentachloride]", "r²SCAN+rVV10": -1.22, "rev-vdW-DF2": -0.98, "optB88-vdW": -1.28, "HSE06-D3(BJ)": -1.32}, {"member": "MoO₂Cl₂ [dichlorodioxomolybdenum]", "r²SCAN+rVV10": -1.01, "rev-vdW-DF2": -0.74, "optB88-vdW": -0.98, "HSE06-D3(BJ)": -1.15, "ωB97M-V": -1.07}]}, {"quantity": "the energy of the fastest reaction's top on the layer with one molecule missing, from the reactants, in eV", "methods_and_checks": ["Plane-wave PAW DFT on slabs in the DFT code. Learned potentials proposed the structures, r²SCAN+rVV10 converged them, and any other method is a single point on those. Energies have no zero-point terms. Each member has the fastest of its searched reactions, by transition-state theory at 250 °C and 10 Pa, so the sort can change along the series. A product can fall back until its by-product leaves, or until a further step uses it up, which is assumed to take a second. An H atom that splits off an arriving molecule on a metal is assumed not to return. The layer is one packing in a small periodic cell, on an ideal slab, and a missing molecule repeats in every cell. A real layer has a range of gaps, and boundaries and dirt, and can spread aside to make room. A co-reactant can also change it, as by hydrolysing a silane's remaining ligands. So these numbers don't say whether a real film grows. No barrier in a layer has been checked against a measurement. Forty cases on layers were searched again, from another seed and with twice the effort. In r²SCAN+rVV10, 76 bound states moved by 0.06 eV on average (5% of the binding), and three were lower by 0.2 to 0.9 eV. 126 reactions' tops moved by 0.15 eV (13% of their mean distance from the gas's level): 12 were lower by 0.2 to 1.3 eV, and 14 higher by 0.2 to 1.0. So the fastest rate at 250 °C moved over a hundredfold on 17 of 75 faces. Both searches share their potentials and their rules for sites, and can miss the same path. These are calculated steps on ideal slabs, and no forecast of whether or where a film grows, even where the methods agree. A rule that we built on such steps called 22 of 50 published cases of selective deposition rightly (44%), where always saying “no selectivity” gets 25."], "members": [{"member": "MoCl₅ [molybdenum pentachloride]", "note": "O–H* + MoCl₅ → O–MoCl₄* + HCl.", "r²SCAN+rVV10": -0.12, "rev-vdW-DF2": 0.14, "optB88-vdW": -0.15, "HSE06-D3(BJ)": -0.21}, {"member": "MoO₂Cl₂ [dichlorodioxomolybdenum]", "note": "O–H* + MoO₂Cl₂ → O–MoO₂Cl* + HCl. Somewhere on its path other bonds changed too, or an inhibitor was pushed up.", "r²SCAN+rVV10": -0.2, "rev-vdW-DF2": 0.1, "optB88-vdW": -0.13, "HSE06-D3(BJ)": -0.28, "ωB97M-V": -0.16}]}]}